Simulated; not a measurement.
{"formula": "RhPd3Sn4", "space_group": "Pm", "property": "Bader charges", "method": {"name": "r²SCAN, with Bader's analysis of the density", "program": "our DFT code", "known_error": "In our tests on over 100 crystals, our DFT code's and VASP's mean charges of an element differed by 0.01 e in the median, and by about 0.3 e at most, in perchlorates, where our DFT code's match a calculation with all the electrons."}, "notes": ["A Bader charge is not an oxidation state: in a salt it's usually smaller, and in an alloy it also counts how the atoms share the space.", "Our own script averages the atoms' charges, and gives any maximum of the density on a bond between two like atoms of a non-metal or metalloid to those atoms.", "Electrons between the atoms, as in an electride, count as an atom's unless the density has a maximum there.", "The values leave out spin–orbit coupling."], "structure": {"cell": {"a": 6.115, "b": 3.832, "c": 6.537, "beta": 90.09}, "sites": [["Rh", "1a", 0, 0, 0], ["Pd", "1a", 0.4963, 0, 0.1167], ["Pd", "1b", 0.0137, 0.5, 0.6149], ["Pd", "1b", 0.5125, 0.5, 0.5003], ["Sn", "1a", 0.3115, 0, 0.7253], ["Sn", "1a", 0.8169, 0, 0.3884], ["Sn", "1b", 0.1936, 0.5, 0.2172], ["Sn", "1b", 0.7081, 0.5, 0.8991]], "relaxed_in": "r²SCAN", "starting_structure": "a guess, made by putting other elements into another crystal's structure, and relaxing or resizing it with learned potentials"}, "values": {"mean_charges_e": {"Rh": -0.7, "Pd": -0.59, "Sn": 0.61}, "mean_basin_volumes_Å3": {"Rh": 19.2, "Pd": 19.2, "Sn": 19.1}}, "ground_state": {"method": "r²SCAN", "program": "our DFT code", "energy_above_hull_meV_per_atom": 0, "magnetic_order": "none"}, "run_times": {"this_property": ["Our DFT code, r²SCAN single point with Bader charges (8 atoms, 560 k-points): 22 s on 16 vCPUs (AMD EPYC)."]}}